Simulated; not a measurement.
{"film": "amorphous In–Ga oxide (In:Ga = 1:5)", "defect": "one added Cl", "method": "Plane-wave PAW DFT in our DFT code, at the one k-point (¼, ¼, ¼) and at the film's own fixed lattice. r²SCAN found the structures, with the middle of a smooth cutoff at 330 eV in the searches and then at 540 eV. HSE06, DD-PBE0 and HISS are single points at those structures, at 510 eV. DD-PBE0 has 1/ε∞ = 0.298 of exact exchange, by the film's calculated ε∞, and HISS is a double range-separated hybrid. An even number of electrons was relaxed without spin, and then tested for a lower magnetic state in r²SCAN, but not in the hybrids. \"HSE06, relaxed\" is no single point, but has each structure converged again in HSE06. At each charge DFT relaxed starting structures about the site. Where a first round of those gave a form of the wanted sort, with an even number of electrons, a learned potential proposed more. The lowest form of that sort was taken, which needn't be the lowest in the cell. Where hops were searched, it then settled, step by step, into any lower minimum that it reaches with its charge kept, either over less than 0.2 eV or, if that minimum is no hop away, by a way no higher than its lowest hop. The film wasn't annealed about it. Only the ion Cl⁻ was searched, between the film's atoms or in the place of an O that it pushes out. The first starts lay within about 3.5 Å of the chosen O, and were followed wherever they relaxed to. A hop moves the defect by over 1.5 Å, or changes which anions are bonded to each other. It keeps its charge all the way, and in r²SCAN has a barrier back of at least 0.15 eV. Ways on which the charge leaves for a band weren't aimed at, and don't count. A move of under 2.5 Å counts only if the ion both loses a metal and gains one. Changing places with an O was hardly searched. A hop may only cross the void that it's in, and leaving that can take several times as much, so the lowest doesn't show how mobile it is. A hop's barrier is r²SCAN's highest saddle over the start, with no zero-point energy or correction for images. Where it has several, those within 0.1 eV of that one were tested too, and some lower ones, as where its prefactor is large. Its rate adds the waiting time over any of them that lengthens the wait by a quarter or more in some method. An untested one may still be the slowest. A rate is along that one way, and counts no time in any minimum but the start. A hop's end may fall further. A single hop may be undone, so these aren't the activation energies of diffusion. Rates are from harmonic transition-state theory with quantum modes and no thermal expansion, times Skodje and Truhlar's tunnelling factor for a parabolic barrier. A prefactor is one saddle's rate divided by exp(−barrier/kT), so it includes the zero-point energy, which the barrier leaves out. Every method's rate has r²SCAN's prefactor, in which any other mode within 15 cm⁻¹ of zero counts as 15. A hop is a site's lowest of its sort in r²SCAN, even where the defect would sooner ionise. A site has no value where none of that sort was converged, and may have none where its search suggests a lower one, so those that have one needn't be typical. Nor has it one in a method in which the hop is shallow, with a filled level at its start or a counted saddle over the conduction edge or within 0.3 eV of it. Of a site's hops that end with the same sort of bonds among anions, only the lowest counts, and none does where a lower way was left unjoined. Two sites that lead to one form and hop count once. Each quantity is over the sites that have it in all the methods shown, if there are at least four, and a method that lacks over a fifth of its sites isn't shown. Any groups are by the metals about the defect's anion at the start.", "film's_making": "The film is modelled by 8 cubic, periodic and stoichiometric cells of 180 atoms, with no surface and no hydrogen of their own. A learned potential cooled each from a melt, at 10 K/ps from 1,900 to 700 K, at no pressure. r²SCAN relaxed the cells to zero pressure, though a cube keeps a shear stress of about 1 GPa, and aged them: it put a vacancy (neutral, and +2) or a proton at each O, or a hydride beside each metal atom, relaxed, undid that and relaxed again, and kept any form that was over 0.04 eV lower with no O–O or metal–metal bond. A wider search can still find lower ones. A sputtered or ALD film isn't made so, and its structure may differ.", "known_errors": {"hops": "At 14 sites of seven such defects in two compositions, r²SCAN's search was repeated with about twice the starts and paths. Two, of F and Cl in an O's place, found lower starts and hadn't ended. Of the others' 14 lowest barriers, eight stayed within 0.05 eV, and six fell, by 3 to 23%, so a lower hop is often missed. Converged again in cells four times as large, in r²SCAN at the lower cutoff, 13 barriers moved by 0.06 eV (root mean square; 4% of their mean), and one of them by about 20%. Another, which moves 26 atoms, didn't converge there. At the same structures, 94 r²SCAN barriers, none of them O₂'s, differed in VASP by 0.05 eV (root mean square; 4% of their mean), and the oxide ion's by 9%. Against the RPA at the same structures, 131 barriers of F, Cl, N₂ and the oxide ion differed by 8% in r²SCAN, 4% in HSE06, 5% in DD-PBE0 and 14% in HISS (root mean squares, over their mean of 1.3 eV). These defects' prefactors weren't tested, and nor was the harmonic approximation."}, "lab_check": {"hops": "We know of no measured barrier or rate that is surely this defect's, so these values are unchecked."}, "density_g/cm³": 5.5, "sites": "8 in 8 cells, each an O that was chosen at random, apart from its cell's others", "sites_at_which_a_hop_was_found,_by_charge": {"−1": 8}, "the barrier of the lowest hop found at charge −1 (Cl moves to another place), in eV": {"sites": 7, "mean": {"r²SCAN": 1.25, "HSE06": 1.28, "DD-PBE0": 1.29, "HISS": 1.34, "HSE06, relaxed": 1.28}, "standard_deviation": {"r²SCAN": 0.73, "HSE06": 0.72, "DD-PBE0": 0.73, "HISS": 0.77, "HSE06, relaxed": 0.72}, "least": {"r²SCAN": 0.43, "HSE06": 0.43, "DD-PBE0": 0.42, "HISS": 0.43, "HSE06, relaxed": 0.43}, "most": {"r²SCAN": 2.41, "HSE06": 2.51, "DD-PBE0": 2.57, "HISS": 2.75, "HSE06, relaxed": 2.51}, "HSE06's_mean_by_the_metals": {"Ga2": "1.56 at 3 sites", "InGa": "1.05 at 3 sites"}}, "log10 of the rate per second of the lowest hop found at charge −1 (Cl moves to another place), at 100 °C": {"sites": 7, "mean": {"r²SCAN": -4.0, "HSE06": -4.3, "DD-PBE0": -4.5, "HISS": -5.2, "HSE06, relaxed": -4.4}, "standard_deviation": {"r²SCAN": 9.8, "HSE06": 9.7, "DD-PBE0": 9.8, "HISS": 10.3, "HSE06, relaxed": 9.7}}, "log10 of the rate per second of the lowest hop found at charge −1 (Cl moves to another place), at 250 °C": {"sites": 7, "mean": {"r²SCAN": 0.9, "HSE06": 0.6, "DD-PBE0": 0.5, "HISS": 0.0, "HSE06, relaxed": 0.6}, "standard_deviation": {"r²SCAN": 6.9, "HSE06": 6.9, "DD-PBE0": 7.0, "HISS": 7.3, "HSE06, relaxed": 6.9}}, "log10 of the rate per second of the lowest hop found at charge −1 (Cl moves to another place), at 400 °C": {"sites": 7, "mean": {"r²SCAN": 3.5, "HSE06": 3.3, "DD-PBE0": 3.3, "HISS": 2.8, "HSE06, relaxed": 3.3}, "standard_deviation": {"r²SCAN": 5.4, "HSE06": 5.3, "DD-PBE0": 5.4, "HISS": 5.7, "HSE06, relaxed": 5.3}}}